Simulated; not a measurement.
{"formula": "YPdGe3", "space_group": "Cmmm", "property": "Bader charges", "method": {"name": "r²SCAN, with Bader's analysis of the density", "program": "our DFT code", "known_error": "In our tests on over 100 crystals, our DFT code's and VASP's mean charges of an element differed by 0.01 e in the median, and by about 0.3 e at most, in perchlorates, where our DFT code's match a calculation with all the electrons."}, "notes": ["Sites are numbered by element in the order of the structure's list, and are given only where an element's atoms differ by 0.05 e or more.", "A Bader charge is not an oxidation state: in a salt it's usually smaller, and in an alloy it also counts how the atoms share the space.", "Our own script averages the atoms' charges, and gives any maximum of the density on a bond between two like atoms of a non-metal or metalloid to those atoms.", "Electrons between the atoms, as in an electride, count as an atom's unless the density has a maximum there."], "structure": {"cell": {"a": 4.216, "b": 22.321, "c": 4.161}, "sites": [["Y", "4i", 0, 0.1694, 0], ["Pd", "4j", 0, 0.3865, 0.5], ["Ge", "4i", 0, 0.4452, 0], ["Ge", "4j", 0, 0.0552, 0.5], ["Ge", "4j", 0, 0.2789, 0.5]], "relaxed_in": "r²SCAN", "starting_structure": "a guess, made by putting other elements into another crystal's structure, and relaxing or resizing it with learned potentials"}, "values": {"mean_charges_e": {"Y": 1.73, "Pd": -0.95, "Ge": -0.26}, "charges_of_unlike_sites_e": {"Ge1": 0.02, "Ge2": -0.01, "Ge3": -0.79}, "mean_basin_volumes_Å3": {"Y": 16.3, "Pd": 20.3, "Ge": 20.4}}, "ground_state": {"method": "r²SCAN", "program": "our DFT code", "energy_above_hull_meV_per_atom": 59, "magnetic_order": "none"}, "run_times": {"this_property": ["Our DFT code, r²SCAN single point with Bader charges (10 atoms, 480 k-points): 48 s on 4 vCPUs (AMD EPYC)."]}}